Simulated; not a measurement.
{"material": "Pnma SrZrO₃(001) on P4₂/mnm MnF₂(100)", "family": "junctions of semiconductors and insulators", "design": {"substrate": "MnF2", "film": "SrZrO3", "fit": 1}, "method": "One abrupt interface between two stoichiometric slabs in vacuum, at 0 K, with the film strained to the substrate. Indices are on the axes of each space group's standard setting. Each crystal was relaxed beforehand in r²SCAN+rVV10 in VASP. The learned potential PET-MAD ranked its faces and endings, and with D3 chose the arrangement, and but for magnetic metals and some other magnets set the film's thinning and inner displacements and each slab's far face, which DFT holds as they are. r²SCAN+rVV10 in our DFT code (PAW, 480 eV, dipole correction) relaxed up to 6 Å on each side of the interface, and the same atoms of each slab alone, for up to three pairs of endings. The values are those of the pair with the highest work of separation less the cost of its two cuts, which is the potential's less what the bare slabs gain in DFT. Band edges are those of the unstrained bulk crystals in HSE06, plus any spin–orbit shift from r²SCAN in VASP, lined up by the atoms' potentials in each slab's middle, and followed to the interface along any field there.", "check_against_measurements": {"summary": "The valence offsets were compared with published measurements on 103 pairs, whatever face was measured, and the conduction offsets on 40, many of them derived from measured gaps. They were 0.91 and 0.93 eV off (root mean square). Half of the valence offsets were within 0.38 eV, but 19 missed by over 1 eV, and the worst by 3.9 eV. Sorted afterwards, those with a face that is said to be made neutral by a partly filled plane, or with a warning of a field, did no better than predicting no change, and those with a gap of over 6 eV were about 1.2 eV off. The work and the dipole are unchecked. About a fifth of the library was added after this comparison: most of its magnets, ordered alloys and semimetals, every crystal of over 24 atoms, and those with Pr, Nd or a noble gas.", "properties": {"valence offset": {"bar": "missed, with a mean error in a change of 0.92 eV, against a bar of 0.35 and 1.76 for predicting no change", "least_change_taken_as_resolved": "0.95 eV"}, "conduction offset": {"bar": "missed, with a mean error in a change of 0.70 eV, against a bar of 0.35 and 1.42 for predicting no change", "least_change_taken_as_resolved": "0.95 eV"}}}, "warnings": ["HSE06 can miss a magnet's gap by over 1 eV. It makes those of iron(III)'s and chromium(III)'s oxides too wide, and those of manganese(II)'s compounds too narrow.", "Nothing tests how far the two crystals would react in time, or whether this interface could be grown. Other faces, endings or oxygen contents can give very different values."], "caution": "Some of these results are doubtful; see the notes after them.", "substrate": {"formula": "MnF2", "space_group": "P4_2/mnm", "lattice_lengths_A": [4.835, 4.835, 3.29], "face": "(100)", "cells_in_the_ending": 1, "outer_planes_before_relaxing": "F, Mn at 0.9 Å, F at 1.9 Å, F at 2.4 Å", "on_the_relaxed_bare_face": "each element's outermost atom lies at a depth of 0.0 Å for F and 0.9 Å for Mn", "space_group_note": "The group is that without the spins. The cell was relaxed in a magnetic order of lower symmetry.", "hse06_gap_eV": 4.82, "r2scan_rvv10_gap_without_spin_orbit_coupling_eV": 2.88, "spin_orbit_coupling_included": false, "bare_ionisation_energy_eV": 7.56, "bare_electron_affinity_eV": 2.74}, "film": {"formula": "SrZrO3", "space_group": "Pnma", "lattice_lengths_A": [5.826, 8.203, 5.782], "face": "(001)", "cells_in_the_ending": 1, "outer_planes_before_relaxing": "O₂, O at 0.8 Å, Sr₂Zr₂ at 1.2 Å, O at 1.6 Å", "on_the_relaxed_bare_face": "each element's outermost atom lies at a depth of 0.0 Å for O, 0.7 Å for Sr and 0.9 Å for Zr", "note": "The lattice lengths are the unstrained crystal's, and the bare levels the strained film's.", "hse06_gap_eV": 5.3, "r2scan_rvv10_gap_without_spin_orbit_coupling_eV": 4.28, "spin_orbit_coupling_included": true, "bare_ionisation_energy_eV": 7.04, "bare_electron_affinity_eV": 1.74}, "fit": "1 cell of SrZrO₃(001) on 3 of MnF₂(100), with [100] along [01-1], in 47.7 Å² and 142 atoms; the film is strained by +1.8% and −1.9% in the plane and +0.1% along its normal", "values": {"valence_offset_eV": -0.98, "conduction_offset_eV": -0.49, "work_of_separation_J_per_m2": 1.78, "shortest_distance_across_A": 1.96, "interface_dipole_eV": -1.5, "alignment": "staggered (type II), with the lower conduction edge in SrZrO₃ and the higher valence edge in MnF₂"}, "standard_errors": {}, "definitions": {"valence_offset_eV": "The film's valence edge less the substrate's.", "conduction_offset_eV": "The film's conduction edge less the substrate's.", "work_of_separation_J_per_m2": "The energy to part the interface into two relaxed slabs, with the film still strained.", "shortest_distance_across_A": "The shortest distance between an atom of the substrate and one of the film.", "interface_dipole_eV": "How far joining raises the film's levels against the substrate's, from where a common vacuum level puts them."}, "search": ["the learned potential PET-MAD, with D3's dispersion, relaxed 32 placings of 2 pairs of endings, and has a work of separation of 1.40 J/m² for this one", "MnF₂ ends, before relaxing and in one cell of its face, in F, Mn at 0.9 Å, F at 1.9 Å, F at 2.4 Å", "SrZrO₃ ends, before relaxing and in one cell of its face, in O₂, O at 0.8 Å, Sr₂Zr₂ at 1.2 Å, O at 1.6 Å", "the potential has no spin, and was given Zn in place of Mn", "in the search, magnetic MnF₂ kept its bulk's structure throughout"], "other_endings": ["in the same DFT with SrZrO₃ ending in O, O at 0.4 Å, O at 1.2 Å, Sr₂Zr₂ at 1.7 Å (the cut goes through a plane of O₂, and leaves it partly filled, with O), which ranks 0.26 J/m² behind: valence offset −1.02 eV, conduction offset −0.53 eV, dipole −1.27 eV and work of separation 1.66 J/m², with a bare ionisation energy of 7.32 eV for SrZrO₃ and O–Mn nearest across (its joined cell's furthest atom, of O, moved 1.12 Å; less sure, for the start of a reaction or of mixing)"], "bonding": "shortest distance across 1.96 Å (O–Mn, the film's atom first); contacts within 1.17 times their covalent radii and 0.7 Å of both atoms' shortest: O–Mn 6.3 per nm² at 1.96–2.25 Å, Zr–F 4.2 per nm² at 2.11–2.15 Å, Sr–F 6.3 per nm² at 2.30–2.73 Å", "magnetism": ["bulk MnF₂ is antiferromagnetic, with 4.6 µB on Mn, which came lowest from 7 collinear starts in VASP's r²SCAN before it was relaxed, by 15 meV for each magnetic atom; longer and non-collinear orders weren't tried, and the real crystal's may differ", "in our DFT code's spheres, which differ from VASP's, its magnetic atoms nearest the interface have 4.0 to 4.2 µB on Mn, against 4.1 µB on Mn at the bare face; inside the slab they have 4.2 µB on Mn", "MnF₂'s cells are counted as magnetic ones, and its slab's moments needn't cancel", "with spins started as in the bulk, the joined cell has 0.0 µB, and its parts 0.0"], "moments_of_the_structures_atoms_bohr_magnetons": [-0.07, -4.18, -0.02, 0.02, 4.2, 0.03, -0.03, -4.2, -0.03, 0.03, 4.2, 0.03, -0.03, -4.2, -0.03, 0.03, 4.2, 0.03, -0.02, -4.22, -0.02, 0.04, 4.17, 0.07, -0.07, -4.18, -0.02, 0.02, 4.2, 0.03, -0.03, -4.2, -0.03, 0.03, 4.2, 0.03, -0.03, -4.2, -0.03, 0.03, 4.2, 0.03, -0.03, -4.16, -0.02, 0.02, 4.12, 0.03, -0.07, -4.18, -0.02, 0.02, 4.2, 0.03, -0.03, -4.2, -0.03, 0.03, 4.2, 0.03, -0.03, -4.2, -0.03, 0.03, 4.18, 0.03, -0.03, -4.2, -0.04, 0.05, 3.97, 0.05, 0.0, 0.0, 0.0, -0.0, -0.0, -0.0, -0.0, 0.0, 0.0, 0.0, -0.0, -0.0, -0.0, 0.0, 0.0, -0.0, 0.0, -0.0, -0.0, -0.0, -0.0, 0.0, -0.0, 0.0, 0.0, 0.0, 0.0, -0.0, 0.0, 0.0, 0.0, -0.0, 0.0, 0.0, 0.0, 0.0, 0.0, 0.0, 0.0, 0.0, 0.0, 0.0, 0.0, 0.0, 0.0, 0.0, 0.0, 0.0, 0.0, 0.0, 0.0, 0.0, 0.0, 0.0, 0.0, 0.0, 0.0, 0.0, 0.0, 0.0, 0.0, 0.0, 0.0, 0.0, 0.01, 0.01, 0.0, 0.03, 0.06, 0.04], "structure": {"cell_A": [[3.29, 4.835, 0.0], [-6.579, 4.835, 0.0], [0.0, 0.0, 53.76]], "symbols": "F Mn F F Mn F F Mn F F Mn F F Mn F F Mn F F Mn F F Mn F F Mn F F Mn F F Mn F F Mn F F Mn F F Mn F F Mn F F Mn F F Mn F F Mn F F Mn F F Mn F F Mn F F Mn F F Mn F F Mn F O O O Sr Zr Zr Sr O O O O O O Sr Zr Zr Sr O O O O O O Sr Zr Zr Sr O O O O O O Sr Zr Zr Sr O O O O O O Sr Zr Zr Sr O O O O O O Sr Zr Zr Sr O O O O O O Sr Zr Zr Sr O O O", "substrate_atoms": 72, "positions_from_the_learned_potential_A": [[-3.29, 6.31, 7.36], [-1.64, 7.25, 8.31], [-3.29, 8.2, 9.26], [-1.64, 5.78, 9.78], [-3.29, 9.67, 10.73], [-4.93, 3.89, 11.68], [-3.29, 6.31, 12.2], [-1.64, 7.25, 13.15], [-3.29, 8.2, 14.1], [-1.64, 5.78, 14.62], [-3.29, 9.67, 15.57], [-4.93, 3.89, 16.51], [-3.29, 6.31, 17.04], [-1.64, 7.25, 17.98], [-3.29, 8.2, 18.93], [-1.64, 5.78, 19.45], [0.0, 0.0, 20.4], [-4.93, 3.89, 21.35], [-3.29, 6.31, 21.87], [-1.64, 7.25, 22.82], [-3.29, 8.2, 23.77], [-1.64, 5.78, 24.29], [-3.29, 4.84, 25.24], [-4.93, 3.89, 26.19], [-0.0, 1.47, 7.36], [1.64, 2.42, 8.31], [0.0, 3.37, 9.26], [-4.93, 5.78, 9.78], [-0.0, 4.84, 10.73], [1.64, 3.89, 11.68], [-0.0, 1.47, 12.2], [1.64, 2.42, 13.15], [0.0, 3.37, 14.1], [-4.93, 5.78, 14.62], [-0.0, 4.84, 15.57], [1.64, 3.89, 16.51], [-0.0, 1.47, 17.04], [1.64, 2.42, 17.98], [0.0, 3.37, 18.93], [-4.93, 5.78, 19.45], [-0.0, 4.84, 20.4], [1.64, 3.89, 21.35], [0.0, 1.47, 21.87], [1.64, 2.42, 22.82], [-0.0, 3.37, 23.77], [-4.93, 5.78, 24.29], [0.0, 0.0, 25.24], [1.64, 3.89, 26.19], [0.0, 6.31, 7.36], [-1.64, 2.42, 8.31], [-3.29, 3.37, 9.26], [1.64, 5.78, 9.78], [-3.29, 4.84, 10.73], [-1.64, 3.89, 11.68], [0.0, 6.31, 12.2], [-1.64, 2.42, 13.15], [-3.29, 3.37, 14.1], [1.64, 5.78, 14.62], [-3.29, 4.84, 15.57], [-1.64, 3.89, 16.51], [0.0, 6.31, 17.04], [-1.64, 2.42, 17.98], [-3.29, 3.37, 18.93], [1.64, 5.78, 19.45], [-3.29, 4.84, 20.4], [-1.64, 3.89, 21.35], [0.0, 6.31, 21.87], [-1.64, 2.42, 22.82], [-3.29, 3.37, 23.77], [1.64, 5.78, 24.29], [-0.0, 4.84, 25.24], [-1.64, 3.89, 26.19], [1.0, 1.69, 46.39], [-2.38, 4.15, 46.4], [0.54, 4.69, 45.91], [-4.65, 4.37, 45.52], [-1.33, 5.46, 45.46], [1.88, 3.11, 45.45], [-1.33, 1.97, 45.67], [-2.78, 7.06, 45.44], [2.85, 4.81, 44.29], [-0.14, 6.99, 44.28], [1.21, 2.5, 43.7], [-1.64, 4.59, 43.72], [-4.41, 4.65, 43.04], [0.54, 4.65, 42.59], [-2.9, 3.25, 42.63], [0.41, 0.83, 42.62], [-2.96, 6.75, 42.57], [-1.3, 1.97, 42.2], [-3.55, 8.96, 41.38], [-0.77, 6.93, 41.35], [-5.2, 6.54, 40.93], [-2.42, 4.51, 40.96], [0.36, 4.4, 40.14], [-4.61, 4.34, 39.74], [-1.22, 5.7, 39.71], [2.07, 3.28, 39.71], [-1.12, 2.22, 39.67], [-2.8, 7.0, 39.27], [2.75, 4.85, 38.48], [-0.03, 6.89, 38.45], [1.11, 2.44, 38.04], [-1.67, 4.47, 38.06], [-4.45, 4.58, 37.25], [0.53, 4.64, 36.85], [-2.87, 3.28, 36.81], [0.42, 0.86, 36.81], [-2.97, 6.76, 36.78], [-1.28, 1.98, 36.38], [-3.55, 8.96, 35.59], [-0.77, 6.93, 35.56], [-5.2, 6.54, 35.14], [-2.42, 4.51, 35.17], [0.36, 4.4, 34.35], [-4.61, 4.34, 33.95], [-1.22, 5.7, 33.92], [2.07, 3.28, 33.92], [-1.12, 2.22, 33.88], [-2.8, 7.0, 33.49], [2.75, 4.85, 32.69], [-0.03, 6.89, 32.67], [1.03, 2.44, 32.35], [-1.65, 4.45, 32.28], [-4.4, 4.6, 31.44], [0.55, 4.56, 31.01], [-2.82, 3.29, 31.02], [0.44, 0.93, 31.03], [-2.93, 6.79, 30.98], [-1.34, 1.9, 30.58], [-3.43, 8.96, 29.85], [-0.75, 7.02, 29.59], [-5.09, 6.75, 29.59], [-2.28, 4.43, 29.38], [0.37, 4.28, 28.57], [-4.56, 4.68, 28.36], [-1.23, 5.78, 28.08], [2.21, 3.51, 28.14], [-1.33, 2.25, 28.0], [-3.1, 6.63, 27.64], [-0.11, 0.37, 27.36], [-0.02, 6.21, 26.66]], "relaxed_positions_A": [[-3.29, 6.31, 7.36], [-1.64, 7.25, 8.31], [-3.29, 8.2, 9.26], [-1.64, 5.78, 9.78], [-3.29, 9.67, 10.73], [-4.93, 3.89, 11.68], [-3.29, 6.31, 12.2], [-1.64, 7.25, 13.15], [-3.29, 8.2, 14.1], [-1.64, 5.78, 14.62], [-3.29, 9.67, 15.57], [-4.93, 3.89, 16.51], [-3.29, 6.31, 17.04], [-1.64, 7.25, 17.98], [-3.29, 8.2, 18.93], [-1.64, 5.78, 19.45], [0.0, 0.0, 20.4], [-4.96, 3.89, 21.36], [-3.34, 6.3, 21.85], [-1.73, 7.26, 22.86], [-3.48, 8.16, 23.67], [-1.85, 5.68, 24.26], [-3.54, 4.96, 25.27], [-5.11, 3.69, 25.78], [0.0, 1.47, 7.36], [1.64, 2.42, 8.31], [0.0, 3.37, 9.26], [-4.93, 5.78, 9.78], [0.0, 4.84, 10.73], [1.64, 3.89, 11.68], [0.0, 1.47, 12.2], [1.64, 2.42, 13.15], [0.0, 3.37, 14.1], [-4.93, 5.78, 14.62], [0.0, 4.84, 15.57], [1.64, 3.89, 16.51], [0.0, 1.47, 17.04], [1.64, 2.42, 17.98], [0.0, 3.37, 18.93], [-4.93, 5.78, 19.45], [0.0, 4.84, 20.4], [1.61, 3.85, 21.32], [-0.17, 1.45, 21.9], [1.51, 2.35, 22.73], [-0.1, 3.32, 23.9], [-5.13, 5.77, 24.21], [-0.25, -0.14, 25.17], [0.06, 1.55, 26.45], [0.0, 6.31, 7.36], [-1.64, 2.42, 8.31], [-3.29, 3.37, 9.26], [1.64, 5.78, 9.78], [-3.29, 4.84, 10.73], [-1.64, 3.89, 11.68], [0.0, 6.31, 12.2], [-1.64, 2.42, 13.15], [-3.29, 3.37, 14.1], [1.64, 5.78, 14.62], [-3.29, 4.84, 15.57], [-1.64, 3.89, 16.51], [0.0, 6.31, 17.04], [-1.64, 2.42, 17.98], [-3.29, 3.37, 18.93], [1.64, 5.78, 19.45], [-3.29, 4.84, 20.4], [-1.65, 3.87, 21.36], [-0.08, 6.29, 21.9], [-1.77, 2.44, 22.88], [-3.39, 3.43, 23.74], [1.39, 5.75, 24.36], [-0.22, 4.79, 25.28], [-2.3, 3.49, 26.36], [0.19, 0.67, 46.23], [-3.19, 3.13, 46.23], [-0.26, 3.67, 45.75], [-5.46, 3.36, 45.36], [-2.14, 4.45, 45.29], [1.07, 2.1, 45.28], [-2.14, 0.95, 45.51], [-3.58, 6.05, 45.28], [2.04, 3.8, 44.13], [-0.95, 5.98, 44.11], [0.41, 1.49, 43.53], [-2.45, 3.58, 43.55], [-5.21, 3.63, 42.88], [-0.26, 3.63, 42.42], [-3.7, 2.24, 42.46], [-0.4, -0.19, 42.45], [-3.77, 5.74, 42.4], [-2.1, 0.96, 42.04], [-4.36, 7.94, 41.21], [-1.58, 5.91, 41.18], [-6.0, 5.52, 40.77], [-3.22, 3.5, 40.79], [-0.45, 3.38, 39.97], [-5.42, 3.32, 39.58], [-2.03, 4.68, 39.54], [1.26, 2.26, 39.54], [-1.92, 1.2, 39.5], [-3.61, 5.99, 39.11], [1.95, 3.84, 38.31], [-0.83, 5.87, 38.29], [0.3, 1.42, 37.87], [-2.47, 3.45, 37.9], [-5.25, 3.57, 37.08], [-0.28, 3.62, 36.68], [-3.67, 2.26, 36.65], [-0.38, -0.15, 36.65], [-3.78, 5.74, 36.61], [-2.09, 0.96, 36.21], [-4.36, 7.94, 35.42], [-1.58, 5.91, 35.4], [-6.0, 5.52, 34.98], [-3.22, 3.5, 35.0], [-0.45, 3.38, 34.19], [-5.42, 3.32, 33.79], [-2.03, 4.68, 33.75], [1.26, 2.26, 33.75], [-1.92, 1.2, 33.72], [-3.61, 5.99, 33.32], [1.95, 3.84, 32.53], [-0.83, 5.87, 32.5], [0.29, 1.42, 32.09], [-2.47, 3.44, 32.12], [-5.24, 3.59, 31.3], [-0.26, 3.62, 30.94], [-3.66, 2.28, 30.88], [-0.37, -0.13, 30.83], [-3.82, 5.77, 30.85], [-2.12, 0.93, 30.43], [-4.29, 7.93, 29.58], [-1.67, 5.98, 29.65], [-5.98, 5.56, 29.21], [-3.18, 3.45, 29.22], [-0.42, 3.39, 28.49], [-5.35, 3.36, 28.04], [-1.94, 4.76, 28.06], [1.34, 2.39, 27.91], [-1.88, 1.31, 27.94], [-3.68, 5.83, 27.35], [-1.34, -0.93, 26.75], [-0.72, 5.8, 26.89]], "largest_force_eV_per_A": 0.063}, "notes_on_the_results": {"warnings": ["The joined cell has rearranged, moving an atom of F in MnF₂ by 2.8 Å, and another search could end elsewhere.", "The crystals have begun to react or mix, and the values include that. These atoms have lost at least half of their shortest bonds to their own crystal, and are bonded to the other: 1 F of MnF₂ (from Mn to Zr)."]}, "run_times": ["structure search with the learned potential PET-MAD and D3 (142 atoms): 449 s on 16 vCPUs (AMD EPYC).", "r²SCAN+rVV10 potentials and edges of a bulk crystal in our DFT code, 2 runs (6 to 20 atoms): 6 to 7 s each on 16 vCPUs (AMD EPYC).", "HSE06 band edges of a bulk crystal in our DFT code (6 atoms): 20 s on 16 vCPUs (Intel Xeon).", "HSE06 band edges of a bulk crystal in our DFT code (20 atoms): 8 s on 60 vCPUs (AMD EPYC).", "r²SCAN+rVV10 relaxation of a slab in our DFT code, 8 runs (70 to 142 atoms): 51 to 3,662 s each on 16 vCPUs (AMD EPYC, Intel Xeon).", "r²SCAN+rVV10 single point of a slab in our DFT code, 2 runs (142 atoms): 378 to 681 s each on 60 vCPUs (Intel Xeon).", "r²SCAN+rVV10 single point of a slab in our DFT code, 3 runs (70 to 72 atoms): 54 to 96 s each on 16 vCPUs (AMD EPYC)."]}